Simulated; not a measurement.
{"formula": "LaPtInGa2", "space_group": "P4/nmm", "property": "orbital make-up of the electronic states", "method": {"name": "r²SCAN, with Löwdin's projections of the states", "program": "our DFT code", "known_error": "In our tests on 61 crystals, our DFT code and VASP agreed within 0.05 eV on a centre and 1 point on a share nine times in ten, but another choice of orbitals often changes a share by 10 to 60% of itself, and typically moves a centre by 0.1 eV, or by 0.3 for an early metal's d and 0.7 for a metal's p."}, "notes": ["Our DFT code projects the states on free atoms' orbitals, made orthogonal by Löwdin's method, and our own script averages over energy, so counts and shares are approximate.", "A shell's centre is the mean energy of the middle 80% of its filled states, over all its element's atoms, and its marks are the means around their 10% and 90% points. Its count includes its share of the bonds, so a formally empty shell has one too.", "Energies are from the Fermi level, and states are counted down to −12 eV, or −17 for La 5d, In 5s, In 5p, Ga 4s and Ga 4p. A shell may have gaps between its marks, so its centre is a mean and needn't be a level. Weight in a distant band can pull a mark far out, and the centre too.", "Densities of states are of both spins, and are converged to about 5%, except beside narrow peaks and in dips. Those at the Fermi level are averaged over about 0.1 eV, so beside a steep edge they take in its tail.", "The rest of the states lies in shells that aren't named, such as most elements' outer s, or in no orbital, as between the atoms. Most metals' empty p shells aren't projected on, so their neighbours' counts and shares take in part of that weight.", "The d shell of La is wide enough to take in part of the neighbours' states, so its weight in the filled states and at the Fermi level can be too high.", "The f shell of La is empty in the free atom, so its count is mixed in from other states, and its weight in the filled states and at the Fermi level depends much on the projection.", "These states are calculated without spin–orbit coupling, which would split In 5p and Pt 5d."], "structure": {"origin_choice": 2, "cell": {"a": 4.44, "c": 10.937}, "sites": [["La", "2c", 0.25, 0.25, 0.2741], ["Pt", "2c", 0.25, 0.25, 0.6147], ["In", "2a", 0.75, 0.25, 0], ["Ga", "2b", 0.75, 0.25, 0.5], ["Ga", "2c", 0.25, 0.25, 0.8366]], "relaxed_in": "r²SCAN", "starting_structure": "a guess, made by putting other elements into another crystal's structure, and relaxing or resizing it with learned potentials"}, "values": {"filled_shells": {"La 5d": {"electrons_per_atom": 2.1, "centre_eV": -2.47, "lower_mark_eV": -6.9, "upper_mark_eV": -0.3}, "La 4f": {"electrons_per_atom": 0.2, "centre_eV": -1.73, "lower_mark_eV": -4.8, "upper_mark_eV": -0.2}, "Pt 5d": {"electrons_per_atom": 8.9, "centre_eV": -3.62, "lower_mark_eV": -5.2, "upper_mark_eV": -2.1}, "In 5s": {"electrons_per_atom": 1.0, "centre_eV": -5.86, "lower_mark_eV": -9.5, "upper_mark_eV": -1.8}, "In 5p": {"electrons_per_atom": 1.9, "centre_eV": -3.73, "lower_mark_eV": -8.3, "upper_mark_eV": -0.9}, "Ga 4s": {"electrons_per_atom": 1.1, "centre_eV": -6.57, "lower_mark_eV": -9.0, "upper_mark_eV": -1.8}, "Ga 4p": {"electrons_per_atom": 2.1, "centre_eV": -3.07, "lower_mark_eV": -6.8, "upper_mark_eV": -0.5}}, "states_at_the_fermi_level_per_eV_per_atom": 0.38, "mean_states_per_eV_per_atom_in_ranges_from_the_fermi_level": {"−1.5 to 0 eV": 0.47, "−0.3 to 0 eV": 0.43, "0 to 0.3 eV": 0.37, "0 to 1.5 eV": 0.37}, "shares_at_the_fermi_level_percent": {"La 5d": 32, "Ga 4p": 29, "Pt 5d": 10, "In 5p": 9, "Ga 4s": 5, "La 4f": 5, "In 5s": 4, "the rest": 6}, "states_at_the_fermi_level_per_eV_per_atom_of_its_element": {"La 5d": 0.61, "La 4f": 0.087, "Pt 5d": 0.19, "In 5s": 0.081, "In 5p": 0.18, "Ga 4s": 0.046, "Ga 4p": 0.28}}, "ground_state": {"method": "r²SCAN", "program": "our DFT code", "energy_above_hull_meV_per_atom": 0, "magnetic_order": "none"}, "notes_on_the_results": {"notes": ["Within 1.5 eV of the Fermi level the density of states, per eV and atom and averaged over about 0.1 eV, is highest (0.78) at the upper end of that range. Within 1.5 eV of the Fermi level it is lowest (0.25) at +1.10 eV."]}, "run_times": {"this_property": ["Our DFT code, r²SCAN single point with density of states (10 atoms, 256 k-points, 1,350-point k-mesh for the density of states): 25 s on 16 vCPUs (AMD EPYC)."]}}